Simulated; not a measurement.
{"material": "R-3m CaCN₂(01-12) on P6₃/mmc BN(0001)", "family": "junctions of semiconductors and insulators", "design": {"substrate": "BN", "film": "CaCN2", "fit": 1}, "method": "One abrupt interface between two stoichiometric slabs in vacuum, at 0 K, with the film strained to the substrate. Indices are on the axes of each space group's standard setting. Each crystal was relaxed beforehand in r²SCAN+rVV10 in VASP. The learned potential PET-MAD ranked its faces and endings, and with D3 chose the arrangement, and but for magnetic metals and some other magnets set the film's thinning and inner displacements and each slab's far face, which DFT holds as they are. r²SCAN+rVV10 in our DFT code (PAW, 480 eV, dipole correction) relaxed up to 6 Å on each side of the interface, and the same atoms of each slab alone, for up to three pairs of endings. The values are those of the pair with the highest work of separation less the cost of its two cuts, which is the potential's less what the bare slabs gain in DFT. Band edges are those of the unstrained bulk crystals in HSE06, plus any spin–orbit shift from r²SCAN in VASP, lined up by the atoms' potentials in each slab's middle, and followed to the interface along any field there.", "check_against_measurements": {"summary": "The valence offsets were compared with published measurements on 103 pairs, whatever face was measured, and the conduction offsets on 40, many of them derived from measured gaps. They were 0.91 and 0.93 eV off (root mean square). Half of the valence offsets were within 0.38 eV, but 19 missed by over 1 eV, and the worst by 3.9 eV. Sorted afterwards, those with a face that is said to be made neutral by a partly filled plane, or with a warning of a field, did no better than predicting no change, and those with a gap of over 6 eV were about 1.2 eV off. The work and the dipole are unchecked. About a fifth of the library was added after this comparison: most of its magnets, ordered alloys and semimetals, every crystal of over 24 atoms, and those with Pr, Nd or a noble gas.", "properties": {"valence offset": {"bar": "missed, with a mean error in a change of 0.92 eV, against a bar of 0.35 and 1.76 for predicting no change", "least_change_taken_as_resolved": "0.95 eV"}, "conduction offset": {"bar": "missed, with a mean error in a change of 0.70 eV, against a bar of 0.35 and 1.42 for predicting no change", "least_change_taken_as_resolved": "0.95 eV"}}}, "known_limit": "Our DFT code often warns that a k-mesh, which is shifted off Γ, lacks the crystal's symmetry. For 107 bulk crystals with that warning, the HSE06 gaps were within 0.1 eV of VASP's. Its effect on the slabs is untested.", "warnings": ["Nothing tests how far the two crystals would react in time, or whether this interface could be grown. Other faces, endings or oxygen contents can give very different values."], "substrate": {"formula": "BN", "space_group": "P6_3/mmc", "lattice_lengths_A": [2.502, 2.502, 6.471], "face": "(0001)", "cells_in_the_ending": 1, "outer_planes_before_relaxing": "BN, BN at 3.2 Å", "on_the_relaxed_bare_face": "each element's outermost atom lies at a depth of 0.0 Å for B and 0.0 Å for N", "hse06_gap_eV": 5.52, "r2scan_rvv10_gap_without_spin_orbit_coupling_eV": 4.72, "spin_orbit_coupling_included": false, "bare_ionisation_energy_eV": 6.58, "bare_electron_affinity_eV": 1.07}, "film": {"formula": "CaCN2", "space_group": "R-3m", "lattice_lengths_A": [3.667, 3.667, 14.834], "face": "(01-12)", "cells_in_the_ending": 1, "outer_planes_before_relaxing": "N, CaC at 0.5 Å, N at 1.0 Å, N at 2.9 Å", "on_the_relaxed_bare_face": "each element's outermost atom lies at a depth of 0.0 Å for N, 0.3 Å for C and 0.4 Å for Ca", "note": "The lattice lengths are the unstrained crystal's, and the bare levels the strained film's.", "hse06_gap_eV": 4.85, "r2scan_rvv10_gap_without_spin_orbit_coupling_eV": 3.92, "spin_orbit_coupling_included": false, "bare_ionisation_energy_eV": 5.39, "bare_electron_affinity_eV": 0.54}, "fit": "3 cells of CaCN₂(01-12) on 11 of BN(0001), with [20-2-1] along [5-4-10], in 59.6 Å² and 216 atoms; the film is strained by +2.0% and −1.1% in the plane and −0.7% along its normal", "values": {"valence_offset_eV": 1.49, "conduction_offset_eV": 0.83, "work_of_separation_J_per_m2": 0.35, "shortest_distance_across_A": 2.98, "interface_dipole_eV": 0.31, "alignment": "staggered (type II), with the lower conduction edge in BN and the higher valence edge in CaCN₂"}, "standard_errors": {}, "definitions": {"valence_offset_eV": "The film's valence edge less the substrate's.", "conduction_offset_eV": "The film's conduction edge less the substrate's.", "work_of_separation_J_per_m2": "The energy to part the interface into two relaxed slabs, with the film still strained.", "shortest_distance_across_A": "The shortest distance between an atom of the substrate and one of the film.", "interface_dipole_eV": "How far joining raises the film's levels against the substrate's, from where a common vacuum level puts them."}, "search": ["the learned potential PET-MAD, with D3's dispersion, relaxed 32 placings, and has a work of separation of 0.29 J/m² for this one", "BN ends, before relaxing and in one cell of its face, in BN, BN at 3.2 Å", "CaCN₂ ends, before relaxing and in one cell of its face, in N, CaC at 0.5 Å, N at 1.0 Å, N at 2.9 Å"], "other_endings": [], "bonding": "shortest distance across 2.98 Å (N–B, the film's atom first); contacts within 1.17 times their covalent radii and 0.7 Å of both atoms' shortest: none", "structure": {"cell_A": [[-1.251, 6.501, 0.0], [-8.758, -2.167, 0.0], [0.0, 0.0, 51.2]], "symbols": "B N B N B N B N B N B N B N B N B N B N B N B N B N B N B N B N B N B N B N B N B N B N B N B N B N B N B N B N B N B N B N B N B N B N B N B N B N B N B N B N B N B N B N B N B N B N B N B N B N B N B N B N B N B N B N B N B N B N B N B N B N B N B N B N B N B N N Ca C N N Ca C N N Ca C N N Ca C N N Ca C N N Ca C N N Ca C N N Ca C N N Ca C N N Ca C N N Ca C N N Ca C N N Ca C N N Ca C N N Ca C N N Ca C N N Ca C N N Ca C N N Ca C N N Ca C N N Ca C N", "substrate_atoms": 132, "positions_from_the_learned_potential_A": [[-7.49, 1.44, 6.83], [-6.24, 0.72, 6.83], [-6.27, 0.71, 10.16], [-7.52, 1.44, 10.16], [-7.51, 1.44, 13.52], [-6.26, 0.72, 13.52], [-6.26, 0.72, 16.76], [-7.51, 1.44, 16.76], [-7.5, 1.46, 20.12], [-6.24, 0.74, 20.12], [-6.24, 0.78, 23.43], [-7.5, 1.5, 23.49], [-8.74, 3.61, 6.83], [-7.49, 2.89, 6.83], [-7.52, 2.88, 10.16], [-8.77, 3.6, 10.16], [-8.76, 3.61, 13.52], [-7.51, 2.89, 13.52], [-7.51, 2.89, 16.76], [-8.76, 3.61, 16.76], [-8.75, 3.63, 20.12], [-7.5, 2.91, 20.11], [-7.5, 2.95, 23.45], [-8.75, 3.67, 23.4], [-4.99, 1.44, 6.83], [-3.74, 0.72, 6.83], [-3.76, 0.71, 10.16], [-5.01, 1.44, 10.16], [-5.0, 1.44, 13.52], [-3.75, 0.72, 13.52], [-3.75, 0.72, 16.76], [-5.0, 1.44, 16.76], [-4.99, 1.46, 20.12], [-3.74, 0.74, 20.12], [-3.75, 0.78, 23.44], [-5.0, 1.5, 23.39], [-6.24, 3.61, 6.83], [-4.99, 2.89, 6.83], [-5.01, 2.88, 10.16], [-6.27, 3.6, 10.16], [-6.26, 3.61, 13.52], [-5.0, 2.89, 13.52], [-5.0, 2.89, 16.76], [-6.26, 3.61, 16.76], [-6.24, 3.63, 20.11], [-4.99, 2.91, 20.11], [-4.99, 2.95, 23.42], [-6.25, 3.67, 23.43], [-6.24, -0.72, 6.83], [-6.24, 5.06, 6.83], [-6.27, 5.05, 10.16], [-6.27, -0.73, 10.16], [-6.26, -0.72, 13.52], [-6.26, 5.06, 13.52], [-6.26, 5.06, 16.76], [-6.26, -0.72, 16.76], [-6.24, -0.7, 20.12], [-6.24, 5.07, 20.11], [-6.25, 5.11, 23.46], [-6.25, -0.67, 23.43], [-2.49, 1.44, 6.83], [-1.23, 0.72, 6.83], [-1.26, 0.71, 10.16], [-2.51, 1.44, 10.16], [-2.5, 1.44, 13.52], [-1.25, 0.72, 13.52], [-1.25, 0.72, 16.76], [-2.5, 1.44, 16.76], [-2.49, 1.46, 20.12], [-1.24, 0.74, 20.11], [-1.24, 0.78, 23.44], [-2.49, 1.5, 23.43], [-3.74, 3.61, 6.83], [-2.49, 2.89, 6.83], [-2.51, 2.88, 10.16], [-3.76, 3.6, 10.16], [-3.75, 3.61, 13.52], [-2.5, 2.89, 13.52], [-2.5, 2.89, 16.76], [-3.75, 3.61, 16.76], [-3.74, 3.63, 20.11], [-2.49, 2.91, 20.11], [-2.5, 2.94, 23.44], [-3.74, 3.67, 23.41], [-3.74, -0.72, 6.83], [-3.74, 5.06, 6.83], [-3.76, 5.05, 10.16], [-3.76, -0.73, 10.16], [-3.75, -0.72, 13.52], [-3.75, 5.06, 13.52], [-3.75, 5.06, 16.76], [-3.75, -0.72, 16.76], [-3.74, -0.7, 20.12], [-3.74, 5.07, 20.11], [-3.74, 5.11, 23.45], [-3.75, -0.66, 23.51], [-8.74, -0.72, 6.83], [-7.49, -1.44, 6.83], [-7.52, -1.45, 10.16], [-8.77, -0.73, 10.16], [-8.76, -0.72, 13.52], [-7.51, -1.44, 13.52], [-7.51, -1.44, 16.76], [-8.76, -0.72, 16.76], [-8.75, -0.7, 20.12], [-7.49, -1.43, 20.11], [-7.5, -1.39, 23.42], [-8.75, -0.66, 23.4], [-1.23, 3.61, 6.83], [-8.74, 0.72, 6.83], [-8.77, 0.71, 10.16], [-1.26, 3.6, 10.16], [-1.25, 3.61, 13.52], [-8.76, 0.72, 13.52], [-8.76, 0.72, 16.76], [-1.25, 3.61, 16.76], [-1.24, 3.63, 20.12], [-8.75, 0.74, 20.12], [-8.75, 0.77, 23.45], [-1.25, 3.67, 23.45], [-2.49, 5.78, 6.83], [-1.23, 5.06, 6.83], [-1.26, 5.05, 10.16], [-2.51, 5.77, 10.16], [-2.5, 5.78, 13.52], [-1.25, 5.06, 13.52], [-1.25, 5.06, 16.76], [-2.5, 5.78, 16.76], [-2.49, 5.8, 20.12], [-1.24, 5.07, 20.12], [-1.24, 5.11, 23.41], [-2.49, 5.84, 23.43], [-1.25, 0.71, 44.37], [-7.74, -0.8, 43.97], [-1.67, -0.39, 44.06], [-8.77, 1.39, 43.71], [-7.79, -0.91, 41.56], [-8.82, 1.27, 41.19], [-8.2, -1.99, 41.14], [-3.19, 0.55, 40.72], [-8.93, 1.01, 38.73], [-1.19, 5.36, 38.26], [-0.57, 2.11, 38.26], [-0.96, 1.04, 37.8], [-1.36, 5.08, 35.83], [-1.12, 0.76, 35.36], [-7.17, 0.4, 35.36], [-2.14, 2.94, 34.9], [-1.29, 0.47, 32.93], [-7.73, -0.96, 32.46], [-2.93, 5.9, 32.46], [-8.75, 1.22, 32.0], [-7.82, -1.21, 30.0], [-8.86, 0.97, 29.54], [-9.49, 4.22, 29.58], [-3.23, 0.26, 29.17], [-8.9, 0.86, 27.01], [-1.18, 5.21, 26.77], [-0.57, 1.92, 26.68], [-1.0, 0.82, 26.37], [-4.59, 2.16, 44.37], [-2.32, 2.81, 43.97], [-5.01, 1.06, 44.06], [-3.35, 5.0, 43.71], [-2.36, 2.7, 41.56], [-3.4, 4.88, 41.19], [-2.78, 1.63, 41.14], [-6.52, 2.0, 40.72], [-3.51, 4.63, 38.73], [-3.28, 0.3, 38.26], [-3.9, 3.55, 38.26], [-4.3, 2.48, 37.8], [-3.44, 0.02, 35.83], [-4.46, 2.2, 35.36], [-1.75, 4.01, 35.36], [-5.48, 4.38, 34.9], [-4.63, 1.92, 32.93], [-2.31, 2.65, 32.46], [-5.02, 0.85, 32.46], [-3.33, 4.83, 32.0], [-2.4, 2.41, 30.0], [-3.44, 4.58, 29.54], [-2.82, 1.33, 29.59], [-6.57, 1.7, 29.16], [-3.48, 4.49, 27.0], [-3.26, 0.17, 26.77], [-3.91, 3.38, 26.67], [-4.34, 2.27, 26.38], [-7.92, 3.6, 44.37], [-5.65, 4.26, 43.97], [-8.34, 2.5, 44.06], [-5.44, -0.05, 43.71], [-5.7, 4.14, 41.56], [-5.48, -0.18, 41.19], [-6.11, 3.07, 41.14], [-1.1, 5.61, 40.72], [-5.6, -0.43, 38.73], [-6.61, 1.75, 38.26], [-7.24, 5.0, 38.26], [-7.63, 3.93, 37.8], [-6.78, 1.47, 35.83], [-7.8, 3.65, 35.36], [-5.09, 5.45, 35.36], [-7.57, -0.68, 34.9], [-7.96, 3.36, 32.93], [-5.64, 4.1, 32.46], [-8.36, 2.29, 32.46], [-5.41, -0.22, 32.0], [-5.74, 3.85, 30.0], [-5.53, -0.48, 29.54], [-6.15, 2.77, 29.58], [-1.15, 5.31, 29.17], [-5.56, -0.57, 27.0], [-6.61, 1.6, 26.75], [-7.24, 4.81, 26.69], [-7.67, 3.71, 26.41]], "relaxed_positions_A": [[-7.49, 1.44, 6.83], [-6.24, 0.72, 6.83], [-6.27, 0.71, 10.16], [-7.52, 1.44, 10.16], [-7.51, 1.44, 13.52], [-6.26, 0.72, 13.52], [-6.26, 0.72, 16.76], [-7.51, 1.44, 16.76], [-7.5, 1.46, 20.09], [-6.25, 0.74, 20.09], [-6.24, 0.77, 23.39], [-7.49, 1.49, 23.47], [-8.74, 3.61, 6.83], [-7.49, 2.89, 6.83], [-7.52, 2.88, 10.16], [-8.77, 3.6, 10.16], [-8.76, 3.61, 13.52], [-7.51, 2.89, 13.52], [-7.51, 2.89, 16.76], [-8.76, 3.61, 16.76], [-8.75, 3.63, 20.09], [-7.5, 2.91, 20.09], [-7.49, 2.94, 23.43], [-8.75, 3.66, 23.38], [-4.99, 1.44, 6.83], [-3.74, 0.72, 6.83], [-3.76, 0.71, 10.16], [-5.01, 1.44, 10.16], [-5.0, 1.44, 13.52], [-3.75, 0.72, 13.52], [-3.75, 0.72, 16.76], [-5.0, 1.44, 16.76], [-4.99, 1.46, 20.09], [-3.74, 0.74, 20.09], [-3.74, 0.78, 23.4], [-4.99, 1.49, 23.36], [-6.24, 3.61, 6.83], [-4.99, 2.89, 6.83], [-5.01, 2.88, 10.16], [-6.27, 3.6, 10.16], [-6.26, 3.61, 13.52], [-5.0, 2.89, 13.52], [-5.0, 2.89, 16.76], [-6.26, 3.61, 16.76], [-6.25, 3.63, 20.09], [-4.99, 2.91, 20.09], [-4.99, 2.94, 23.4], [-6.24, 3.66, 23.41], [-6.24, -0.72, 6.83], [-6.24, 5.06, 6.83], [-6.27, 5.05, 10.16], [-6.27, -0.73, 10.16], [-6.26, -0.72, 13.52], [-6.26, 5.06, 13.52], [-6.26, 5.06, 16.76], [-6.26, -0.72, 16.76], [-6.25, -0.7, 20.09], [-6.25, 5.08, 20.09], [-6.25, 5.1, 23.43], [-6.24, -0.68, 23.4], [-2.49, 1.44, 6.83], [-1.23, 0.72, 6.83], [-1.26, 0.71, 10.16], [-2.51, 1.44, 10.16], [-2.5, 1.44, 13.52], [-1.25, 0.72, 13.52], [-1.25, 0.72, 16.76], [-2.5, 1.44, 16.76], [-2.49, 1.46, 20.09], [-1.24, 0.74, 20.09], [-1.24, 0.77, 23.43], [-2.49, 1.49, 23.41], [-3.74, 3.61, 6.83], [-2.49, 2.89, 6.83], [-2.51, 2.88, 10.16], [-3.76, 3.6, 10.16], [-3.75, 3.61, 13.52], [-2.5, 2.89, 13.52], [-2.5, 2.89, 16.76], [-3.75, 3.61, 16.76], [-3.74, 3.63, 20.09], [-2.49, 2.91, 20.09], [-2.49, 2.94, 23.42], [-3.74, 3.66, 23.39], [-3.74, -0.72, 6.83], [-3.74, 5.06, 6.83], [-3.76, 5.05, 10.16], [-3.76, -0.73, 10.16], [-3.75, -0.72, 13.52], [-3.75, 5.06, 13.52], [-3.75, 5.06, 16.76], [-3.75, -0.72, 16.76], [-3.74, -0.7, 20.09], [-3.74, 5.08, 20.09], [-3.74, 5.1, 23.43], [-3.74, -0.67, 23.48], [-8.74, -0.72, 6.83], [-7.49, -1.44, 6.83], [-7.52, -1.45, 10.16], [-8.77, -0.73, 10.16], [-8.76, -0.72, 13.52], [-7.51, -1.44, 13.52], [-7.51, -1.44, 16.76], [-8.76, -0.72, 16.76], [-8.75, -0.7, 20.09], [-7.5, -1.43, 20.09], [-7.5, -1.4, 23.39], [-8.74, -0.67, 23.39], [-1.23, 3.61, 6.83], [-8.74, 0.72, 6.83], [-8.77, 0.71, 10.16], [-1.26, 3.6, 10.16], [-1.25, 3.61, 13.52], [-8.76, 0.72, 13.52], [-8.76, 0.72, 16.76], [-1.25, 3.61, 16.76], [-1.24, 3.63, 20.09], [-8.75, 0.74, 20.09], [-8.75, 0.77, 23.44], [-1.24, 3.66, 23.44], [-2.49, 5.78, 6.83], [-1.23, 5.06, 6.83], [-1.26, 5.05, 10.16], [-2.51, 5.77, 10.16], [-2.5, 5.78, 13.52], [-1.25, 5.06, 13.52], [-1.25, 5.06, 16.76], [-2.5, 5.78, 16.76], [-2.49, 5.8, 20.09], [-1.24, 5.08, 20.09], [-1.24, 5.11, 23.38], [-2.49, 5.83, 23.41], [-1.27, 0.67, 44.25], [-7.76, -0.84, 43.85], [-1.69, -0.43, 43.93], [-8.79, 1.35, 43.59], [-7.81, -0.95, 41.44], [-8.84, 1.23, 41.07], [-8.22, -2.03, 41.02], [-3.21, 0.51, 40.6], [-8.95, 0.97, 38.61], [-1.21, 5.32, 38.14], [-0.59, 2.07, 38.14], [-0.98, 1.0, 37.68], [-1.38, 5.04, 35.71], [-1.14, 0.72, 35.24], [-7.19, 0.35, 35.24], [-2.16, 2.89, 34.78], [-1.31, 0.43, 32.81], [-7.75, -1.0, 32.34], [-2.96, 5.86, 32.34], [-8.77, 1.18, 31.88], [-7.83, -1.21, 29.89], [-8.87, 0.95, 29.45], [-9.5, 4.2, 29.5], [-3.24, 0.23, 29.09], [-8.9, 0.88, 26.94], [-1.18, 5.22, 26.69], [-0.58, 1.92, 26.66], [-1.0, 0.81, 26.4], [-4.61, 2.11, 44.25], [-2.34, 2.77, 43.85], [-5.03, 1.02, 43.93], [-3.37, 4.96, 43.59], [-2.38, 2.66, 41.44], [-3.42, 4.84, 41.07], [-2.8, 1.58, 41.02], [-6.55, 1.95, 40.6], [-3.53, 4.58, 38.61], [-3.3, 0.26, 38.14], [-3.92, 3.51, 38.14], [-4.32, 2.44, 37.68], [-3.46, -0.02, 35.71], [-4.48, 2.16, 35.24], [-1.77, 3.97, 35.24], [-5.5, 4.34, 34.78], [-4.65, 1.88, 32.81], [-2.33, 2.61, 32.34], [-5.04, 0.81, 32.34], [-3.35, 4.79, 31.88], [-2.41, 2.4, 29.89], [-3.45, 4.56, 29.44], [-2.83, 1.32, 29.49], [-6.58, 1.68, 29.1], [-3.48, 4.5, 26.93], [-3.27, 0.16, 26.67], [-3.91, 3.38, 26.66], [-4.34, 2.27, 26.4], [-7.94, 3.56, 44.25], [-5.68, 4.22, 43.85], [-8.36, 2.46, 43.93], [-5.46, -0.09, 43.59], [-5.72, 4.1, 41.44], [-5.5, -0.22, 41.07], [-6.13, 3.03, 41.02], [-1.12, 5.57, 40.6], [-5.62, -0.47, 38.61], [-6.63, 1.71, 38.14], [-7.26, 4.96, 38.14], [-7.65, 3.89, 37.68], [-6.8, 1.42, 35.71], [-7.82, 3.6, 35.24], [-5.11, 5.41, 35.24], [-7.59, -0.72, 34.78], [-7.98, 3.32, 32.81], [-5.66, 4.06, 32.34], [-8.38, 2.25, 32.34], [-5.43, -0.26, 31.88], [-5.75, 3.84, 29.89], [-5.54, -0.49, 29.45], [-6.16, 2.76, 29.5], [-1.16, 5.29, 29.1], [-5.56, -0.55, 26.94], [-6.61, 1.61, 26.68], [-7.25, 4.82, 26.67], [-7.68, 3.71, 26.42]], "largest_force_eV_per_A": 0.024}, "run_times": ["structure search with the learned potential PET-MAD and D3 (216 atoms): 877 s on 16 vCPUs (AMD EPYC).", "r²SCAN+rVV10 potentials and edges of a bulk crystal in our DFT code, 2 runs (4 atoms): 3 to 5 s each on 16 vCPUs (AMD EPYC).", "HSE06 band edges of a bulk crystal in our DFT code, 2 runs (4 atoms): 4 to 8 s each on 16 vCPUs (AMD EPYC, Intel Xeon).", "r²SCAN+rVV10 relaxation of a slab in our DFT code, 3 runs (84 to 216 atoms): 37 to 452 s each on 16 vCPUs (AMD EPYC).", "r²SCAN+rVV10 single point of a slab in our DFT code, 3 runs (84 to 216 atoms): 40 to 289 s each on 16 vCPUs (AMD EPYC, Intel Xeon)."]}